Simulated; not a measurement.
{"formula": "Ac3Cu2CmO8", "space_group": "P4mm", "property": "plasma frequency and Fermi velocity", "method": {"name": "r²SCAN+U (U = 3 eV on Cu)", "program": "The DFT code and BoltzTraP2 26.3.1", "known_error": "In our tests on 28 metals, its plasma frequencies missed the measured ones by 13% in the median and were mostly too high, most of all in the magnets Fe and FeSn, at 1.7 and 2.6 times the measured."}, "notes": ["BoltzTraP2 interpolated the bands from 234 irreducible k-points. The sums over the Fermi surface are at 300 K, without spin–orbit coupling. The plasma frequency is Drude's, unscreened. All electrons are taken to have one mean free path λ, which isn't calculated. Correlations that make electrons heavier are left out.", "In reality an actinide's 5f bands are much changed by spin–orbit coupling and by correlation, which are left out, so these figures are only a rough guide wherever those bands reach the Fermi level.", "These figures depend on the U, and this method can leave a real Mott insulator metallic.", "These are the figures of the magnetic order that is given, and can change much with that order.", "The remaining notes are on the crystal's structure and ground state.", "Nearly all the compounds of Cm from which the hull is built are copies of like elements' compounds, so a missing competing phase is likelier than usual.", "r²SCAN+U can choose the wrong magnetic order, or give one to a crystal that really has none."], "caution": "Some of these results are doubtful; see the notes after them.", "structure": {"cell": {"a": 4.049, "c": 12.921}, "sites": [["Cu", "1a", 0, 0, 0], ["Cu", "1b", 0.5, 0.5, 0.4809], ["Ac", "1a", 0, 0, 0.3327], ["Ac", "1a", 0, 0, 0.6322], ["Ac", "1b", 0.5, 0.5, 0.8443], ["Cm", "1b", 0.5, 0.5, 0.1332], ["O", "2c", 0.5, 0, 0.2244], ["O", "2c", 0.5, 0, 0.4799], ["O", "2c", 0.5, 0, 0.738], ["O", "2c", 0.5, 0, 0.996]], "relaxed_in": "r²SCAN+U (U = 3 eV on Cu)", "starting_structure": "a guess, made by putting other elements into another crystal's structure, with its cell estimated from like compounds, by learned potentials and a fit to DFT's volumes"}, "values": {"plasma_frequency_eV": 0.85, "rms_fermi_velocity_1e5_m_per_s": 1.37, "resistivity_times_mean_free_path_1e-16_ohm_m2": 134, "lowest_plasma_frequency_eV": 0.02, "highest_plasma_frequency_eV": 1.04, "resistivity_times_mean_free_path_along_best_axis_1e-16_ohm_m2": 89.5, "resistivity_times_mean_free_path_along_worst_axis_1e-16_ohm_m2": null}, "ground_state": {"method": "r²SCAN+U", "program": "dft", "energy_above_hull_meV_per_atom": 36, "magnetic_order": "antiferromagnetic"}, "notes_on_the_results": {"notes": ["The plasma frequency is 1.04 eV in the ab plane and 0.02 along c, with a root mean square of 0.85. On their own k-mesh, these sums have 0.22 states per eV and atom at the Fermi level.", "The resistivity times λ is 89.5 × 10⁻¹⁶ Ω m² in the ab plane and 61000 along c, with a harmonic mean of 134. A product of over 999 isn't given as a value, since it is only rough, and the k-mesh's noise can make it far too low.", "A plasma frequency under 0.2 eV may be mostly the k-mesh's noise.", "The remaining notes are on the crystal's structure and ground state.", "The crystal comes out as a metal with its U, which suits insulators: a U favours moments, and an order of charges or orbitals that would open a gap can be missed.", "Spin–orbit coupling takes the ground state's density of states at the Fermi level from 0.20 to 0.32 per eV per atom."]}, "run_times": {"this_property": ["r²SCAN+U single point with band energies, 5 runs (28 atoms, 210 k-points, spin-polarised): from 7.5 min (bands at 40 k-points) to 14 min (bands at 320 k-points) on 16 vCPUs (Intel Xeon), summing to 62 min.", "BoltzTraP2, band interpolation and Boltzmann transport, 3 runs (28 atoms, 10 bands): from 2 s (234 irreducible k-points) to 3 s (100 irreducible k-points) on 4 vCPUs (AMD EPYC), summing to 8 s.", "Together these used 17 vCPU-hours."]}}